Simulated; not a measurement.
{"series": "Adsorption of F on rutile SnO₂(110)", "what_changes": "how the surface is ended", "about": "These values are gathered from the members' own records, and the series may have further members that aren't given here. A pair of members is compared in the methods that have both. The methods disagree on it if two put it in opposite orders, each by more than any stated margin, and it's otherwise too close to tell if one is within that margin. Signs are counted likewise. A percentage is null where the mean size is within the margin. Agreement between methods doesn't show that they're right.", "quantities": [{"quantity": "adsorption energy, in eV", "methods_and_checks": ["Plane-wave PAW DFT, with one adsorbate in a periodic slab's cell. A learned potential proposed the poses, r²SCAN+rVV10 relaxed the best, and the other functionals took its lowest structure, which they relaxed again on metals and left as it was elsewhere, so another form may be lower in them. Each value is for the lowest structure found in which the adsorbate stays whole, counted from the clean slab and the free adsorbate, and is negative for binding. A member that reacted in every start, or in effect in its lowest structure, is missing. Reactions weren't searched for and no barrier was calculated, so a member with no remark on a lower product may be only metastable too. Members can also differ in their cell, as each one's coverage shows, and unlike surfaces in their slab's thickness and in how fully they're ended."], "members": [{"member": "bare rutile SnO₂(110)", "note": "0.8 per nm²; F bonded to the surface's Sn at 1.92 Å; its class is unchecked against measurements; its own record has a doubt", "r²SCAN+rVV10": -2.6, "rev-vdW-DF2": -2.73, "RPBE-D3": -2.46, "HSE06-D3": -1.99}, {"member": "fluorinated rutile SnO₂(110), with 4.7 terminal F and 4.7 bridging F per nm²", "note": "0.8 per nm²; F bonded to the surface's Sn at 2.04 Å; its class is unchecked against measurements", "r²SCAN+rVV10": -0.56, "rev-vdW-DF2": -0.65, "RPBE-D3": -0.23, "HSE06-D3": -0.11, "ωB97M-V": -0.11}, {"member": "hydroxylated rutile SnO₂(110), with 4.7 terminal OH and 4.7 bridging OH per nm²", "note": "0.8 per nm²; F partly bonded to the surface's O at 2.03 Å, hydrogen-bonded; the search also met a lower product of a reaction, at -1.30 eV in r²SCAN+rVV10; its class is unchecked against measurements", "r²SCAN+rVV10": -1.27, "rev-vdW-DF2": -1.49, "RPBE-D3": -1.25, "HSE06-D3": -0.95, "ωB97M-V": -0.84}], "agreement": {"margin": 0.05, "all methods": {"on_each_member's_sign": {"agree": 3, "disagree": 0}, "on_each_pair's_order": {"agree": 3, "disagree": 0}}, "rev-vdW-DF2 against r²SCAN+rVV10": {"on_each_member's_sign": {"agree": 3, "disagree": 0}, "on_each_pair's_order": {"agree": 3, "disagree": 0}, "mean_difference": -0.147, "mean_absolute_difference_as_percent_of_the_mean_size": 9.9, "mean_absolute_difference_in_changes_between_members_as_percent_of_their_mean_size": 6.4}, "RPBE-D3 against r²SCAN+rVV10": {"on_each_member's_sign": {"agree": 3, "disagree": 0}, "on_each_pair's_order": {"agree": 3, "disagree": 0}, "mean_difference": 0.163, "mean_absolute_difference_as_percent_of_the_mean_size": 11.1, "mean_absolute_difference_in_changes_between_members_as_percent_of_their_mean_size": 15.2}, "HSE06-D3 against r²SCAN+rVV10": {"on_each_member's_sign": {"agree": 3, "disagree": 0}, "on_each_pair's_order": {"agree": 3, "disagree": 0}, "mean_difference": 0.46, "mean_absolute_difference_as_percent_of_the_mean_size": 31.2, "mean_absolute_difference_in_changes_between_members_as_percent_of_their_mean_size": 14.2}, "ωB97M-V against r²SCAN+rVV10": {"on_each_member's_sign": {"agree": 2, "disagree": 0}, "on_each_pair's_order": {"agree": 1, "disagree": 0}, "mean_difference": 0.44, "mean_absolute_difference_as_percent_of_the_mean_size": 48.1, "mean_absolute_difference_in_changes_between_members_as_percent_of_their_mean_size": 2.8}}}]}